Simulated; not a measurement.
{"formula": "Na2RaSnS4", "space_group": "I-42m", "property": "effective masses", "method": {"name": "r²SCAN+rVV10 without spin–orbit coupling or phonons, as the bare bands' conductivity masses, averaged over each edge's carriers at 300 K", "program": "The DFT code and BoltzTraP2 26.3.1", "known_error": "In our tests against HSE06 with spin–orbit coupling, r²SCAN's mean masses were 8% off for the electrons of 12 semiconductors and 13% off for the holes of nine, which were mostly too light."}, "notes": ["A carrier's mass is the harmonic mean over directions.", "The distance to the next band is the least at one k-point, among the states within 0.1 eV of the edge.", "Spin–orbit coupling on its heavy atoms can change the masses markedly.", "Coordinates of k are in the reciprocal axes of the conventional cell.", "The remaining notes are on the crystal's structure and ground state.", "Nearly all the compounds of Ra from which the hull is built are copies of like elements' compounds, so a missing competing phase is likelier than usual.", "The gap in r²SCAN+rVV10 is typically 20 to 30% too narrow, by our tests."], "caution": "Some of these results are doubtful; see the notes after them.", "structure": {"cell": {"a": 7.253, "c": 8.208}, "sites": [["Na", "4d", 0, 0.5, 0.25], ["Ra", "2a", 0, 0, 0], ["Sn", "2b", 0, 0, 0.5], ["S", "8i", 0.1939, 0.1939, 0.3364]], "relaxed_in": "r²SCAN+rVV10", "starting_structure": "a guess, made by putting other elements into another crystal's structure, with its cell estimated from like compounds, by learned potentials and a fit to DFT's volumes"}, "values": {"electron_mass_mₑ": 0.37, "electron_masses_by_direction_mₑ": {"in the ab plane": 0.37, "along c": 0.38}, "electron_density_of_states_mass_mₑ": 0.35, "effective_density_of_conduction_states_at_300_K_per_cm3": 5.2e+18, "conduction_bottom_at": "Γ", "distance_to_the_next_conduction_band_eV": 1.2, "hole_mass_mₑ": 1.4, "hole_masses_by_direction_mₑ": {"in the ab plane": 1.5, "along c": 1.2}, "hole_density_of_states_mass_mₑ": 2.0, "effective_density_of_valence_states_at_300_K_per_cm3": 6.8e+19, "valence_top_at": "zone-boundary point k = (0, 0, 1)", "distance_to_the_next_valence_band_eV": 0.17}, "ground_state": {"method": "r²SCAN+rVV10", "program": "dft", "energy_above_hull_meV_per_atom": 0, "magnetic_order": "none"}, "notes_on_the_results": {"notes": ["HSE06 puts the valence top at Γ, so the holes' masses may differ from these."]}, "run_times": {"this_property": ["r²SCAN+rVV10 single point with band energies, 2 runs (8 atoms, 75 k-points): 21 s (bands at 23 k-points) and 31 s (bands at 36 k-points) on 4 vCPUs (Intel Xeon).", "r²SCAN+rVV10 single point with band energies, 4 runs (8 atoms, 75 k-points): from 9 s (bands at 100 k-points) to 44 s (bands at 320 k-points) on 16 vCPUs, summing to 97 s.", "BoltzTraP2, band interpolation and Boltzmann transport (8 atoms, 4 bands, 285 irreducible k-points): 9 s on 4 vCPUs (Intel Xeon).", "Together these used 30 vCPU-minutes."]}}